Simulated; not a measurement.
{"property": "cleavage with guests", "host": "Ir", "host_structure": "fcc", "plane": "(1 1 1)", "guest": "Sc on Ir sites", "coverage": "3.91 per nm², which is 1 in 4 of the plane's own cells", "series": ["The cleavage of fcc Ir on (1 1 1), with guests on Ir sites, 1 in 4 cells", "The cleavage of fcc Ir on (1 1 1), with Sc on Ir sites"], "definition": "The guests lie in an ordered sheet at the cut. The work of separation is the energy to part the crystal at a cut, per unit area, and so is the sum of the two new faces' energies. The rigid one moves the two sides apart with no atom relaxed, and the traction is its slope with the opening. The relaxed work's change for each guest is the guest's energy on the new face less that in the crystal, which is the segregation energy in Rice and Wang's theory of embrittlement. A negative one weakens the crystal. The number of guests is fixed, as in a fast fracture, and every cell is neutral. The relaxed work takes them from their lowest form in the crystal to their lowest on a face, and the rigid one parts the crystal as it has relaxed around them. The rigid values are those of one cut. The cut one layer further along, or one that leaves the guests on the other half, can be weaker. Other defects of the same atoms in the crystal, such as an interstitial guest beside a vacancy, weren't searched, and may be lower. The z axis is the plane's normal, so a slab's upper face is (1 1 1).", "method": "r²SCAN in VASP 6.6.1 (a patched build), on 28 sites that are 15.5 Å thick, in a cell of 5.44 × 5.44 Å at 60°, with about 12.5 Å of vacuum once they're apart. The learned potential PET-MAD ranked the plane's cuts, of which r²SCAN's lowest was taken, and searched the clean faces for a reconstruction in this cell. It then relaxed the guest from the faces' outermost Ir sites, and from each sort of Ir site in the crystal, in 22 relaxations. r²SCAN relaxed the lowest forms, and every value and structure here is DFT's. In the crystal the plane's lattice and the cell's lean were held, and its height relaxed on the coarser mesh, so the traction at no opening isn't quite zero. Moments were tried with the guest in the crystal and on a face. In the guest's relaxations, the host's own atoms were given moments only on a face whose clean form has some. Proposed forms in which a layer peels off, or a whole dense plane of a clean face slides onto other sites, were left out, since in a metastable crystal they begin another phase. The slab's middle, with 4 of its atoms, was held as in the crystal. The rest was relaxed on 25 k-points, and the energy is on 75 k-points, with Methfessel–Paxton smearing of 0.16 eV and, where its faces differ, a dipole correction. A relaxation had that only if the slab has a gap and its two vacuum levels differ by over 1 eV. The closed cell has the same points in the plane, and its cut was opened by lengthening its third vector, with fewer points along that as it opens, which can move the curve's tail by up to 3% of the work. All values are from plane waves to 600 eV and the PAW datasets Ir_sv_GW and Sc_sv_GW. Stresses were corrected for the basis's Pulay stress. Moments, parallel on each face, were tried on any d elements among the atoms that lose bonds. A magnetic state is given if it's over 4 meV lower, so where moments are just setting in, a traction can be too high by a few per cent of the peak. PBEsol, RPBE and r²SCAN+rVV10 repeated the key energies, and the traction at r²SCAN's peak, as single points on its structures, strained to their own lattices, but for r²SCAN+rVV10, which is on r²SCAN's. The other functionals had the starting moments of r²SCAN's magnetic states, and tried no others. Bader's charges are from critic2. Neighbours are listed out to 3.32 Å, or to 1.22 times the nearest one's distance if that is more, and gaps are those on the k-mesh. There is no spin–orbit coupling, zero-point motion or temperature.", "known_errors": "On the cases calculated so far, the main method missed its check against published measurements, most of them taken from abstracts or at second hand: against solutes' measured enthalpies of segregation to elements' surfaces, the sign was right in 63 of 69. The size was off by 85% (0.33 eV) at the median of 30, and typically 1.7 times the measured one, and the order was right in 87% of the pairs whose measurements differ by over 30%. In a few tests, a finer k-mesh, a thicker slab or single points in a second code, our DFT code, moved a guest's change in the relaxed work by about 0.01 eV, or under 1% of its cell's work. A harder search of 9 random cases moved none by over 0.01 eV. Those forms are included, but a face, or a guest on a site, may have a lower one too. The changes in the rigid work and the traction depend far more on the guest's form, and on how it lies to the cut: with N in AlN, two equally low forms give the first as 0.0 and −1.0 eV. ", "change_in_the_relaxed_work_eV_per_guest": {"r2SCAN": -0.28, "PBEsol": -0.35, "RPBE": -0.24, "r2SCAN+rVV10": -0.38}, "agreement_on_that_change": "The methods agree on the sign. They span 0.14 eV, or 45% of their mean size.", "change_in_the_relaxed_work_percent": {"r2SCAN": -3.5, "PBEsol": -4.1, "RPBE": -3.6, "r2SCAN+rVV10": -4.0}, "change_in_the_rigid_work_eV_per_guest": {"r2SCAN": 0.07, "PBEsol": 0.02, "RPBE": 0.07, "r2SCAN+rVV10": -0.02}, "change_in_the_peak_traction_percent": {"r2SCAN": -5.2, "PBEsol": -5.9, "RPBE": -5.9, "r2SCAN+rVV10": -5.2}, "agreement_on_the_traction's_change": "The methods agree on the sign. They span 0.7 percentage points, or 13% of their mean size.", "relaxed_work_of_separation_J_per_m2": {"with_guests": {"r2SCAN": 4.86, "PBEsol": 5.11, "RPBE": 4.0, "r2SCAN+rVV10": 5.66}, "clean": {"r2SCAN": 5.04, "PBEsol": 5.33, "RPBE": 4.15, "r2SCAN+rVV10": 5.9}}, "peak_traction_GPa": {"with_guests": {"r2SCAN": 40.3, "PBEsol": 42.1, "RPBE": 35.1, "r2SCAN+rVV10": 42.7}, "clean": {"r2SCAN": 42.5, "PBEsol": 44.7, "RPBE": 37.3, "r2SCAN+rVV10": 45.1}}, "cut": {"bonds_broken_in_the_cell": "12 Ir–Ir of 2.72 Å", "outermost_atoms": "4 Ir on both faces", "gap_between_its_atomic_planes_ang": 2.22}, "perfect_crystal_r2SCAN": {"space_group": "Fm-3m (225)", "conventional_cell_to_which_the_indices_refer": {"a_ang": 3.843}, "atoms": [{"element": "Ir", "neighbours_ang": "12 Ir at 2.718", "bader_charge_e": 0.0}]}, "guest_in_the_crystal_r2SCAN": {"distance_from_the_cut's_middle_ang": 1.13, "neighbours_ang": "6 Ir at 2.718, 6 Ir at 2.762", "bader_charge_e": 1.6, "expansion_along_the_normal_on_the_coarser_mesh_ang": 0.09, "that_on_the_finer_mesh_estimated_from_its_remaining_stress_ang": 0.07, "starts_on_the_coarser_mesh": [{"start": "one of the search's", "ended": "as the one given"}], "structure": {"cell_ang": [[5.435, 0.0, 0.0], [2.718, 4.707, 0.0], [-2.718, -1.569, 15.628]], "atoms_ang": ["Ir 1.359 0.785 1.088", "Ir 2.717 1.569 3.349", "Ir 4.077 2.354 5.581", "Ir 5.433 3.136 7.811", "Ir 6.794 3.923 9.978", "Ir 8.139 4.699 12.250", "Ir 2.704 3.146 1.145", "Ir 4.077 3.923 3.349", "Ir 5.433 4.709 5.584", "Ir 6.794 5.495 7.811", "Ir 8.153 6.277 10.046", "Ir 9.512 7.077 12.250", "Ir 10.871 7.845 14.512", "Ir 4.077 0.768 1.145", "Ir 5.436 1.569 3.349", "Ir 6.794 2.350 5.584", "Ir 8.156 3.136 7.811", "Ir 9.512 3.922 10.046", "Ir 10.885 4.699 12.250", "Ir 12.230 5.492 14.512", "Ir 5.450 3.146 1.145", "Ir 6.794 3.923 3.417", "Ir 8.156 4.709 5.584", "Ir 9.512 5.492 7.814", "Ir 10.871 6.277 10.046", "Ir 12.230 7.061 12.307", "Ir 13.589 7.845 14.512", "Sc 9.512 5.492 14.512"]}}, "guest_on_a_face_r2SCAN": {"face": "upper", "height_over_the_host's_outermost_atom_ang": 0.42, "neighbours_ang": "6 Ir at 2.750, 3 Ir at 3.019", "bader_charge_e": 1.66, "work_function_eV": {"upper_face": 4.62, "lower_face": 5.51}, "starts_on_the_coarser_mesh": [{"start": "one of the search's", "ended": "as the one given"}], "structure": {"cell_ang": [[5.435, 0.0, 0.0], [2.718, 4.707, 0.0], [0.0, 0.0, 25.8]], "atoms_ang": ["Ir 1.360 0.784 6.301", "Ir 2.719 1.569 8.462", "Ir 4.077 2.353 10.678", "Ir 5.436 3.138 12.907", "Ir 6.795 3.922 15.096", "Ir 8.157 4.709 17.344", "Ir 2.721 3.136 6.302", "Ir 4.077 3.921 8.462", "Ir 5.435 4.707 10.674", "Ir 6.795 5.491 12.907", "Ir 8.156 6.275 15.135", "Ir 9.513 7.056 17.344", "Ir 10.889 7.835 19.506", "Ir 4.077 0.787 6.302", "Ir 5.435 1.569 8.462", "Ir 6.795 2.352 10.674", "Ir 8.154 3.138 12.907", "Ir 9.513 3.924 15.135", "Ir 10.868 4.709 17.344", "Ir 12.230 5.512 19.506", "Ir 5.434 3.136 6.302", "Ir 6.795 3.922 8.467", "Ir 8.155 4.707 10.674", "Ir 9.513 5.491 12.907", "Ir 10.870 6.275 15.135", "Ir 12.230 7.060 17.389", "Ir 13.572 7.835 19.506", "Sc 9.513 5.491 19.926"]}}, "clean_slab_r2SCAN": {"work_function_eV": 5.52, "largest_move_from_the_crystal's_sites_ang": 0.06}, "rigid_opening_with_guests_r2SCAN": {"columns": ["opening_ang", "energy_J_per_m2", "traction_GPa"], "rows": ["0 | 0.0 | 0.34", "0.25 | 0.514 | 34.2", "0.45 | 1.279 | 40.3", "0.65 | 2.07 | 37.9", "0.9 | 2.93 | 30.7", "1.4 | 4.085 | 16.3", "2.2 | 4.846 | 4.85", "apart | 5.159 | –"]}, "rigid_opening_clean_r2SCAN": {"columns": ["opening_ang", "energy_J_per_m2", "traction_GPa"], "rows": ["0 | 0.0 | 0.13", "0.25 | 0.559 | 36.9", "0.45 | 1.374 | 42.5", "0.65 | 2.193 | 38.8", "0.9 | 3.059 | 30.3", "1.4 | 4.162 | 15.0", "2.2 | 4.844 | 4.21", "apart | 5.117 | –"]}, "run_times": ["r²SCAN relaxation of the crystal, in VASP (1 atoms): 229 s on 16 vCPUs (AMD EPYC).", "a search of cuts and their faces on the learned potential PET-MAD (7 atoms): 72 s on 16 vCPUs (Intel Xeon).", "r²SCAN relaxation of a slab, in VASP (7 atoms): 129 s on 16 vCPUs (AMD EPYC).", "r²SCAN trial of moments, in VASP (7 atoms): 237 s on 16 vCPUs (Intel Xeon).", "r²SCAN relaxation of a slab, from a shake, in VASP (7 atoms): 463 s on 16 vCPUs (Intel Xeon).", "a search of faces in a wider cell on the learned potential PET-MAD (28 atoms): 228 s on 16 vCPUs (AMD EPYC).", "r²SCAN relaxation of a slab, in VASP, 2 runs (28 atoms): 318 to 1,808 s each on 32 vCPUs (AMD EPYC, Intel Xeon).", "r²SCAN trial of moments, in VASP, 3 runs (28 atoms): 727 to 1,360 s each on 32 vCPUs (AMD EPYC).", "r²SCAN relaxation of a slab, from a shake, in VASP (28 atoms): 2,228 s on 32 vCPUs (AMD EPYC).", "a search of a guest's sites on the learned potential PET-MAD (28 atoms): 67 s on 16 vCPUs (AMD EPYC).", "r²SCAN single point of the closed cell, in VASP, 3 runs (28 atoms): 291 to 1,299 s each on 32 vCPUs (AMD EPYC).", "r²SCAN single point of a slab, in VASP, 4 runs (28 atoms): 867 to 2,853 s each on 32 vCPUs (AMD EPYC, Intel Xeon).", "r²SCAN single point of a partly opened cut, in VASP, 12 runs (28 atoms): 610 to 1,535 s each on 32 vCPUs (AMD EPYC, Intel Xeon).", "PBEsol relaxation of the crystal, in VASP (1 atoms): 30 s on 16 vCPUs (AMD EPYC).", "PBEsol single point of the closed cell, in VASP, 2 runs (28 atoms): 295 to 459 s each on 32 vCPUs (AMD EPYC).", "PBEsol single point of a slab, in VASP, 4 runs (28 atoms): 320 to 2,923 s each on 32 vCPUs (AMD EPYC, Intel Xeon).", "PBEsol single point of a partly opened cut, in VASP, 2 runs (28 atoms): 283 to 531 s each on 32 vCPUs (AMD EPYC, Intel Xeon).", "RPBE relaxation of the crystal, in VASP (1 atoms): 33 s on 16 vCPUs (AMD EPYC).", "RPBE single point of the closed cell, in VASP, 2 runs (28 atoms): 279 to 464 s each on 32 vCPUs (AMD EPYC).", "RPBE single point of a slab, in VASP, 4 runs (28 atoms): 313 to 4,747 s each on 32 vCPUs (AMD EPYC, Intel Xeon).", "RPBE single point of a partly opened cut, in VASP, 2 runs (28 atoms): 411 to 412 s each on 32 vCPUs (AMD EPYC).", "r²SCAN+rVV10 single point of the closed cell, in VASP, 2 runs (28 atoms): 389 to 543 s each on 32 vCPUs (AMD EPYC, Intel Xeon).", "r²SCAN+rVV10 single point of a slab, in VASP, 4 runs (28 atoms): 949 to 1,345 s each on 32 vCPUs (AMD EPYC, Intel Xeon).", "r²SCAN+rVV10 single point of a partly opened cut, in VASP, 2 runs (28 atoms): 936 to 955 s each on 32 vCPUs (Intel Xeon).", "r²SCAN relaxation of the crystal with its guest, in VASP (28 atoms): 2,005 s on 32 vCPUs (AMD EPYC)."]}